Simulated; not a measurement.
{"formula": "PdSb2O6", "space_group": "P4_2/mnm", "property": "magnetic ground state among collinear orders", "method": {"name": "r²SCAN", "program": "dft", "known_error": "On insulators without a U in our tests, it told rightly whether a magnet has a net moment or is an antiferromagnet in 124 of 135, missed measured ordered moments by 0.4 μB on average, and gave an order to 9 of 22 that really have none. Its competing phases and elements may have used one too. Put on one zero, their energies agreed within 0.13 meV per atom in nine of ten, but about one magnetic run in fifty ended in another state."}, "notes": ["The moments are spins alone, and a site's is that within a sphere whose radius is about 0.4 of its atom's shortest bond.", "A label such as O1 counts that element's sites, in the structure's order.", "The values with spin–orbit coupling rest on a further run, with no atom moved and the spins started along c. All the others leave it out."], "caution": "Some of these results are doubtful; see the notes after them.", "structure": {"cell": {"a": 4.765, "c": 9.474}, "sites": [["Pd", "2a", 0, 0, 0], ["Sb", "4e", 0, 0, 0.3321], ["O", "4f", 0.3182, 0.3182, 0], ["O", "8j", 0.2962, 0.2962, 0.3199]], "relaxed_in": "r²SCAN", "starting_structure": "a guess, made by putting other elements into another crystal's structure, and relaxing or resizing it with learned potentials"}, "values": {"magnetic_order": "antiferromagnetic", "kind_of_order_is_decided_in_this_method": true, "net_moment_μB_per_formula_unit": 0.0, "site_moments_μB": {"Pd": [1.27, -1.27], "O1": [0.05, -0.05], "O2": [0.08, -0.08]}, "with_spin_orbit": {"sizes_of_spin_moments_μB": {"Pd": 1.26}}, "without_it_on_the_same_k_points": {"sizes_of_spin_moments_μB": {"Pd": 1.27}}, "list_of_orders": [{"order": "the ground state's order (spins opposed in half of the Pd–Pd pairs at 4.77 Å and half at 5.81 Å)", "energy_meV_per_magnetic_atom": -40}, {"order": "parallel spins", "energy_meV_per_magnetic_atom": 0}, {"order": "spins opposed in all of the Pd–Pd pairs at 4.77 Å and half at 5.81 Å", "energy_meV_per_magnetic_atom": 2.1}, {"order": "spins opposed in none of the Pd–Pd pairs at 4.77 Å and half at 5.81 Å", "energy_meV_per_magnetic_atom": 2.2}]}, "ground_state": {"method": "r²SCAN", "program": "dft", "energy_above_hull_meV_per_atom": 0}, "notes_on_the_results": {"notes": ["By their coarse meshes of k-points, the list's energies can be several meV off.", "Spins are opposed in half of the Pd–Pd pairs at 4.76 Å and in half at 5.81 Å. The spins form (100) layers 2.4 Å apart, two up and two down.", "This is the lowest state found from six collinear starts. The list's distances and energies, per Pd, are from rougher runs with fewer k-points, on the structure relaxed from parallel spins. With the two compared states relaxed and with the full k-points, this state lies 41 meV per Pd below parallel spins. The list leaves out further states, from +5.5 up.", "The ground state's band edges weren't searched for again with spin–orbit coupling, so its gap with that may be too wide.", "Without a U, the gap in r²SCAN of a compound with moments on an open d shell can be several times too narrow."]}}